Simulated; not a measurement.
{"formula": "Y7OsBr12", "space_group": "R-3", "property": "magnetic ground state among collinear orders", "method": {"name": "r²SCAN+rVV10", "program": "dft", "known_error": "On oxides and halides that come out as metals without a U in our tests, it told rightly whether a magnet has a net moment or is an antiferromagnet in 25 of 44, and gave moments to 32 of 38 that have no magnetic order. Its competing phases and elements may have used any of our builds. Put on one zero, their energies agreed within 0.13 meV per atom in nine of ten, but about one magnetic run in fifty ended in another state."}, "notes": ["The moments are spins alone, and a site's is that within a sphere whose radius is about 0.4 of its atom's shortest bond.", "A label such as Y1 counts that element's sites, in the structure's order.", "The values with spin–orbit coupling rest on a further run, with no atom moved and the spins started along c. All the others leave it out.", "Without a U, r²SCAN+rVV10 can turn an insulating oxide or halide with moments into a metal.", "r²SCAN+rVV10 can give a metal moments that are too large, or that the real one lacks, and can choose the wrong order."], "caution": "Some of these results are doubtful; see the notes after them.", "structure": {"cell": {"a": 14.597, "c": 9.994}, "sites": [["Y", "3a", 0, 0, 0], ["Y", "18f", 0.0455, 0.1668, 0.3476], ["Os", "3b", 0, 0, 0.5], ["Br", "18f", 0.0203, 0.588, 0.1608], ["Br", "18f", 0.05, 0.1812, 0.8457]], "relaxed_in": "r²SCAN+rVV10", "starting_structure": "a guess, made by putting other elements into another crystal's structure, and relaxing or resizing it with learned potentials"}, "values": {"magnetic_order": "ferromagnetic", "kind_of_order_is_decided_in_this_method": true, "net_moment_μB_per_formula_unit": 1.0, "magnetisation_T": 0.019, "site_moments_μB": {"Y1": -0.05, "Y2": 0.06, "Os": -0.06}, "spin_polarisation_at_fermi_level_percent": -98, "whole_band_gap_of_the_insulating_spin_eV": 0.39, "with_spin_orbit": {"net_spin_moment_μB_per_formula_unit": 0.92}, "without_it_on_the_same_k_points": {"net_spin_moment_μB_per_formula_unit": 1.0}, "list_of_orders": [{"order": "parallel spins", "energy_meV_per_magnetic_atom": 0}, {"order": "no moments", "energy_meV_per_magnetic_atom": 9.5}]}, "ground_state": {"method": "r²SCAN+rVV10", "program": "dft", "energy_above_hull_meV_per_atom": 7}, "notes_on_the_results": {"notes": ["By their coarse meshes of k-points, the list's energies can be several meV off.", "The polarisation is averaged over about 0.1 eV, and is negative since it favours the minority spin.", "The pairs that Br bridges at over 140° are Y–Br–Y at 5.91 Å (175°), all parallel.", "This is the lowest state found from seven collinear starts. The list's distances and energies, per Y or Os atom, are from rougher runs with fewer k-points, on the structure relaxed from parallel spins. With the full k-points, and relaxed only where that promised a gain, the best other state lies 8.8 meV per Y or Os atom higher.", "It is a half-metal, with its gap in the majority spin."]}}